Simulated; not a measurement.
{"subject": "Segregation of Ru to the Σ11 (332)[1-10] symmetric tilt boundary of Mo (bcc)", "series": ["Guests at the Σ11 (332)[1-10] symmetric tilt boundary of Mo (bcc), in which the guest changes", "Ru at the grain boundaries of Mo (bcc), in which the boundary changes", "Ru at the Σ11 (332)[1-10] symmetric tilt boundary of bcc metals, in which the host changes"], "method": "Plane-wave PAW r²SCAN, at a cutoff of 450 eV, with no spin–orbit coupling, zero-point energy or entropy. The periodic cell has 152 sites and one guest for every 0.93 nm² of the boundary, 10.3 Å from its images. Its size is fixed, and its second boundary, whose atoms are held, is 13.0 Å away. The learned potential PET-MAD proposed forms at the boundary from 21 starts. r²SCAN relaxed 6 of those forms, mostly the likeliest to be lowest. The perfect crystal, in a cell of 128 sites, was searched likewise. The starts had the guest both on sites and in holes, and an atom that it replaces goes to the perfect crystal. A guest beside a vacancy wasn't tried, and a large one may lie lower there. Relaxations ran to 0.015 eV/Å, looser than the program's default, on 4 k-points with a Gaussian smearing of 0.25 eV. Each energy is a single point on 24 k-points, at a smearing of 0.15 eV, with a search for lower electronic states, extrapolated to no smearing. In those the program solves a few k-points and interpolates to the rest, which isn't its default, and the search's trials take a coarser mesh. The other cells' meshes are about as dense. The other methods are such single points on r²SCAN's lowest structures, scaled to their own volume of Mo: PBEsol (360 eV, lengths × 0.9932) and RPBE (360 eV, lengths × 1.008). Neighbours are an element's atoms up to 1.25 times as far as its nearest. A segregation energy is a form's energy less that of the guest's lowest form in the perfect crystal, so a negative one means that the boundary binds it. Whether the guest would dissolve or precipitate isn't tested.", "known_errors": "In our tests on 14 cases in metals, twice the area moved the lowest segregation energy by 0.04 eV on average (6% of the mean size, and at most 0.20 eV), and the change in the work of separation by 0.05 eV on average (5% of the mean size, and at most 0.39 eV). Harder searches on other potentials found a form over 0.05 eV lower, in the bulk or at the boundary, in none of 40 random cases, and on the faces in 1 of 40.", "lab_check": "This sort missed its lab check, of segregation energies in metals. Differences between guests' enthalpies in one metal were off by 0.43 eV, or 139% of their measured size. The median of three of our higher-energy boundaries stood for a polycrystal. Ours is the lowest site's energy at 0 K, while a measurement is made hot, and averages over many sites.", "clean_boundary": {"method": "r²SCAN", "crystal": "bcc", "sigma": 11, "disorientation_deg": 50.48, "energy_J_m2": 1.934, "excess_volume_A": 0.22, "work_of_separation_J_m2": 4.58, "roomiest_hole_radius_A": 2.0, "roomiest_hole_radius_in_the_bulk_A": 1.76, "repeat_in_coincidence_cells": 1, "found_by": "A search of 5,443 trials on interatomic potentials, ranked by the learned PET-MAD, varied the grains' slide, the boundary's number of atoms and its repeat, at the crystal's composition. r²SCAN relaxed the lowest candidates, and this is the lowest of those that ended soundly, or the simplest that ties with it. Another form lies within 3% of its energy."}, "in_the_perfect_crystal": [{"form": "in place of Mo", "r²SCAN": {"site_without_the_guest": {"neighbours": "14 Mo at a mean 2.91 Å", "Voronoi_volume_A3": 15.6}, "guest_to_neighbours_A": {"Mo": [2.74, 2.74, 2.74, 2.74, 2.74, 2.74, 2.74, 2.74, 3.12, 3.12, 3.12, 3.12, 3.12, 3.12]}, "guest_Voronoi_volume_A3": 15.7, "largest_move_of_the_host_A": 0.03, "guest_Bader_charge_e": -0.86}}], "at_the_boundary": [{"form": "in place of Mo, 0.7 Å from the plane", "such_places_per_nm2": 8.59, "r²SCAN": {"site_without_the_guest": {"neighbours": "12 Mo at a mean 2.84 Å", "Voronoi_volume_A3": 15.6}, "guest_to_neighbours_A": {"Mo": [2.52, 2.55, 2.64, 2.65, 2.66, 2.84, 2.94, 2.95, 2.97, 2.97, 2.98, 3.11]}, "guest_Voronoi_volume_A3": 15.3, "largest_move_of_the_host_A": 0.1, "guest_Bader_charge_e": -0.94, "segregation_energy_eV": -1.33}}, {"form": "in place of Mo, 1.9 Å from the plane", "such_places_per_nm2": 8.59, "r²SCAN": {"site_without_the_guest": {"neighbours": "12 Mo at a mean 2.83 Å", "Voronoi_volume_A3": 15.5}, "guest_to_neighbours_A": {"Mo": [2.51, 2.58, 2.58, 2.68, 2.68, 2.88, 2.93, 2.93, 2.94, 3.01, 3.01]}, "guest_Voronoi_volume_A3": 15.4, "largest_move_of_the_host_A": 0.55, "guest_Bader_charge_e": -0.93, "segregation_energy_eV": -1.0}}, {"form": "in place of Mo, 2.5 Å from the plane", "such_places_per_nm2": 8.59, "r²SCAN": {"site_without_the_guest": {"neighbours": "13 Mo at a mean 2.91 Å", "Voronoi_volume_A3": 16.5}, "guest_to_neighbours_A": {"Mo": [2.68, 2.73, 2.73, 2.74, 2.74, 2.75, 2.84, 2.95, 2.96, 3.07, 3.13, 3.14, 3.24]}, "guest_Voronoi_volume_A3": 16.4, "largest_move_of_the_host_A": 0.08, "guest_Bader_charge_e": -0.79, "segregation_energy_eV": -0.54}}, {"form": "in place of Mo, 1.0 Å from the plane (the roomiest site)", "such_places_per_nm2": 8.59, "r²SCAN": {"site_without_the_guest": {"neighbours": "13 Mo at a mean 2.99 Å", "Voronoi_volume_A3": 17.8}, "guest_to_neighbours_A": {"Mo": [2.66, 2.67, 2.75, 2.76, 2.77, 2.81, 2.94, 2.95, 3.08, 3.2, 3.22, 3.22]}, "guest_Voronoi_volume_A3": 17.3, "largest_move_of_the_host_A": 0.09, "guest_Bader_charge_e": -0.74, "segregation_energy_eV": -0.44}}, {"form": "in place of Mo, 3.8 Å from the plane", "such_places_per_nm2": 8.59, "r²SCAN": {"site_without_the_guest": {"neighbours": "14 Mo at a mean 2.91 Å", "Voronoi_volume_A3": 15.8}, "guest_to_neighbours_A": {"Mo": [2.69, 2.69, 2.74, 2.74, 2.76, 2.77, 2.77, 3.01, 3.01, 3.1, 3.15, 3.15, 3.16]}, "guest_Voronoi_volume_A3": 16.3, "largest_move_of_the_host_A": 0.54, "guest_Bader_charge_e": -0.81, "segregation_energy_eV": -0.22}}, {"form": "in place of Mo, 3.1 Å from the plane (the tightest site)", "such_places_per_nm2": 8.59, "r²SCAN": {"site_without_the_guest": {"neighbours": "12 Mo at a mean 2.85 Å", "Voronoi_volume_A3": 15.3}, "guest_to_neighbours_A": {"Mo": [2.56, 2.7, 2.7, 2.71, 2.71, 2.72, 2.76, 2.77, 3.09, 3.1, 3.11, 3.13]}, "guest_Voronoi_volume_A3": 15.3, "largest_move_of_the_host_A": 0.03, "guest_Bader_charge_e": -0.83, "segregation_energy_eV": -0.02}}], "lowest_form": {"segregation_energy_eV": {"r²SCAN": -1.33, "PBEsol": -1.25, "RPBE": -1.2}, "agreement": "The methods agree on the sign. In r²SCAN, PBEsol and RPBE the boundary binds the guest. They span 0.13 eV, or 10% of the largest."}, "cohesion": {"method": "The cell is parted at the weakest cut that was found for the clean boundary (others may be as weak) by 13 Å of vacuum, with a dipole correction, and relaxed. The change in the work of separation is the guest's energy on the faces less that in its lowest form at the boundary (Rice and Wang's measure), so a positive one strengthens it and a negative one embrittles it. This is ideal brittle parting, with no plasticity, and it matters only as far as the guest gathers there. r²SCAN relaxed 3 of the potential's forms on the faces. Some places that would also draw an added Mo atom out of the perfect crystal aren't counted for an added guest.", "lab_check": "This sort passed its lab check, of the sign of a guest's effect on cohesion in metals. Most of those measurements are loose, and the size of the change is unchecked.", "with_the_guest_in_its_lowest_form_on_or_just_under_either_face": {"form": "in place of Mo, in the outermost plane of a face", "r²SCAN": {"site_without_the_guest": {"neighbours": "7 Mo at a mean 2.78 Å"}, "guest_to_neighbours_A": {"Mo": [2.41, 2.63, 2.63, 2.66, 2.97, 2.97, 2.97]}, "largest_move_of_the_host_A": 0.06, "guest_Bader_charge_e": -0.75, "change_in_work_function_eV": 0.1, "segregation_energy_eV": -0.78}, "change_in_work_of_separation_eV_per_guest": {"r²SCAN": 0.54, "PBEsol": 0.52, "RPBE": 0.42}, "at_this_coverage": {"r²SCAN": {"J_m2": 0.09, "percent_of_the_clean_work": 2.0}}, "agreement": "The methods agree on the sign. In r²SCAN, PBEsol and RPBE it raises the work of separation of the boundary. They span 0.12 eV, or 22% of the largest."}, "with_the_guest_left_where_that_cut_finds_it": "the same form"}, "structure": {"about": "The lowest form at the boundary, relaxed in r²SCAN, in Å, from the guest outwards. The boundary is normal to z.", "cell": [[8.912, 5.225, 0.0], [-8.912, 5.225, 0.0], [0.0, 0.0, 25.967]], "atoms": "Ru 0.00 0.00 0.00; Mo -0.01 0.33 2.50; Mo 0.00 0.55 -2.49; Mo 0.00 -2.34 -1.21; Mo -2.23 1.42 -0.21; Mo 2.24 1.42 -0.21; Mo -0.01 -2.52 1.31; Mo -2.20 -0.88 -1.75; Mo 2.20 -0.88 -1.75; Mo 2.21 -1.11 1.64; Mo -2.22 -1.11 1.64; Mo -0.01 2.68 1.31; Mo 0.00 2.87 -1.20; Mo 2.21 1.75 3.13; Mo -2.23 1.75 3.13; Mo 0.00 -1.83 -3.82; Mo -2.23 1.95 -3.10; Mo 2.23 1.96 -3.10; Mo -0.01 -2.02 3.81; Mo -2.21 -3.76 -0.27; Mo 2.21 -3.77 -0.27; Mo -4.46 0.05 0.02; Mo 4.46 0.05 0.02; Mo -0.01 3.20 3.81; Mo 2.23 -0.41 -4.46; Mo -2.23 -0.41 -4.46; Mo 2.22 -0.61 4.45; Mo -2.23 -0.61 4.45; Mo -2.22 -3.26 -3.11; Mo 2.22 -3.26 -3.11; Mo 0.00 3.39 -3.82; Mo -4.45 0.55 -2.47; Mo 4.44 0.34 2.53; Mo 4.45 0.56 -2.47; Mo -4.45 0.34 2.53; Mo -4.44 -2.32 -1.20; Mo 4.44 -2.32 -1.20; Mo 2.22 -3.46 3.12; Mo -2.23 -3.46 3.11; Mo 0.00 -5.18 0.02; Mo 0.00 0.82 5.16; Mo 0.00 1.03 -5.15; Mo 4.45 -2.53 1.32; Mo -4.46 -2.53 1.32; Mo 0.00 -4.69 -2.48; Mo -0.01 -4.90 2.53; Mo -4.45 -1.83 -3.81; Mo 4.45 -1.83 -3.81; Mo 4.45 -2.02 3.82; Mo -4.46 -2.02 3.82; Mo 2.22 2.24 5.81; Mo -2.23 2.24 5.81; Mo 0.00 -1.35 -6.49; Mo 0.00 -4.20 -5.14; Mo 0.00 -1.56 6.49; Mo 2.23 2.45 -5.81; Mo -2.23 2.45 -5.81; Mo 0.00 -4.41 5.16; Mo 2.23 -2.77 -5.81; Mo -2.23 -2.77 -5.81; Mo 4.45 0.82 5.16; Mo -4.46 0.81 5.16; Mo -4.45 1.02 -5.14; Mo 4.46 1.02 -5.14; Mo 2.22 -2.99 5.81; Mo -2.23 -2.99 5.81; Mo -6.68 -0.90 -1.77; Mo 6.68 -1.12 1.66; Mo 6.68 -0.90 -1.77; Mo -6.69 -1.12 1.66; Mo -0.01 3.67 6.49; Mo 2.22 -0.14 7.16; Mo 2.23 0.09 -7.17; Mo -2.23 -0.14 7.16; Mo -2.23 0.08 -7.17; Mo 0.00 3.88 -6.49; Mo -0.01 1.29 7.83; Mo 0.00 1.51 -7.81; Mo 4.45 -1.35 -6.49; Mo -4.46 -1.35 -6.49; Mo 4.45 -1.56 6.49; Mo -4.46 -1.56 6.49; Mo 6.68 -0.41 -4.46; Mo -6.68 -0.41 -4.46; Mo 6.68 -0.62 4.45; Mo -6.69 -0.62 4.45; Mo 0.00 -3.71 -7.81; Mo -0.01 -3.94 7.83; Mo 2.22 -2.28 -8.52; Mo -2.23 -2.28 -8.52; Mo 4.45 1.29 7.83; Mo -4.46 1.29 7.83; Mo 4.45 1.51 -7.81; Mo -4.46 1.51 -7.81; Mo 2.22 -2.51 8.51; Mo -2.23 -2.51 8.51; Mo 0.00 -0.87 -9.16; Mo 2.22 2.71 8.51; Mo -2.23 2.71 8.51; Mo -0.01 -1.09 9.16; Mo 2.22 2.94 -8.52; Mo -2.23 2.94 -8.52; Mo 6.68 -0.14 7.16; Mo 6.68 0.09 -7.16; Mo -6.68 0.09 -7.16; Mo -6.69 -0.14 7.16; Mo -0.01 4.14 9.16; Mo 2.22 0.57 -9.85; Mo -2.23 0.57 -9.85; Mo 2.22 0.34 9.87; Mo -2.23 0.34 9.87; Mo 0.00 4.35 -9.16; Mo 4.45 -0.87 -9.16; Mo -4.46 -0.87 -9.16; Mo 4.45 -1.09 9.16; Mo -4.46 -1.09 9.16; Mo 0.00 2.01 -10.44; Mo -0.01 1.75 10.51; Mo 0.00 -3.22 -10.44; Mo -0.01 -3.48 10.51; Mo 4.45 2.01 -10.44; Mo -4.46 2.01 -10.44; Mo 4.45 1.75 10.51; Mo -4.46 1.75 10.51; Mo 2.22 -2.03 11.20; Mo -2.23 -2.03 11.20; Mo 0.00 -0.36 -11.66; Mo 2.22 -1.77 -11.35; Mo -2.23 -1.77 -11.35; Mo 0.00 -0.61 11.79; Mo 2.22 3.19 11.20; Mo -2.23 3.19 11.20; Mo 6.68 0.57 -9.85; Mo 6.68 0.34 9.87; Mo -6.69 0.57 -9.85; Mo -6.69 0.34 9.87; Mo 2.22 3.46 -11.35; Mo -2.23 3.46 -11.35; Mo 4.45 -0.36 -11.66; Mo -4.46 -0.36 -11.66; Mo 4.45 -0.61 11.79; Mo -4.46 -0.61 11.79; Mo 0.00 4.87 -11.66; Mo 0.00 4.62 11.79; Mo 2.22 0.84 12.70; Mo -2.23 0.84 12.70; Mo 0.00 2.26 -12.96; Mo 0.00 -2.97 -12.96; Mo 4.45 2.26 -12.96; Mo -4.46 2.26 -12.96; Mo 6.68 0.84 12.70; Mo -6.69 0.84 12.70"}, "run_times": ["relaxations with the learned potential PET-MAD, which propose the guest's sites, 3 runs (128 to 152 atoms): 57 to 118 s each on 16 vCPUs (AMD EPYC, Intel Xeon).", "r²SCAN relaxation, 14 runs (128 to 152 atoms): 177 to 2,053 s each on 8 vCPUs (AMD EPYC, Intel Xeon).", "r²SCAN single point, with a search for lower electronic states, in the DFT code, 2 runs (128 to 152 atoms): 340 to 1,422 s each on 16 vCPUs (AMD EPYC).", "r²SCAN single point, with a search for lower electronic states, in the DFT code, 2 runs (128 to 152 atoms): 47 to 59 s each on one H200.", "PBEsol stresses of the perfect crystal, for its lattice, in the DFT code (1 atoms): 5 s on 16 vCPUs (AMD EPYC).", "PBEsol single point, with a search for lower electronic states, in the DFT code, 2 runs (128 atoms): 25 to 27 s each on one H200.", "RPBE stresses of the perfect crystal, for its lattice, in the DFT code (1 atoms): 4 s on 16 vCPUs (AMD EPYC).", "RPBE single point, with a search for lower electronic states, in the DFT code, 2 runs (128 atoms): 15 to 18 s each on one H200.", "r²SCAN single point, with a search for lower electronic states, in the DFT code, 8 runs (152 atoms): 39 to 85 s each on one H100.", "PBEsol single point, with a search for lower electronic states, in the DFT code, 4 runs (152 atoms): 23 to 47 s each on one H100.", "RPBE single point, with a search for lower electronic states, in the DFT code, 4 runs (152 atoms): 30 to 35 s each on one H100.", "r²SCAN relaxation (152 atoms): 21 s on one H200.", "r²SCAN relaxation, 4 runs (152 atoms): 16 to 18 s each on one H100."]}